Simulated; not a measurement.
{"series": "Paramagnetic Ba on a cation's site, where that cation's formal charge and the defect's charge add to +3, with S = 1/2", "what_changes": "the host or the site, and with them perhaps the atom that holds the spin", "about": "These values are gathered from the members' own records, and the series may have further members that aren't given here. A pair of members is compared in the methods that have both. The methods disagree on it if two put it in opposite orders, each by more than any stated margin, and it's otherwise too close to tell if one is within that margin. Signs are counted likewise. A percentage is null where the mean size is within the margin. Agreement between methods doesn't show that they're right.", "quantities": [{"quantity": "the isotropic hyperfine coupling of ¹³⁷Ba, in MHz", "methods_and_checks": ["These are calculated by DFT in VASP, in HSE06, a dielectric-dependent PBE0, r²SCAN and PBEsol, all at HSE06's static structure, with no spin–orbit coupling. Even in the hybrids, a small isotropic part can be off by tens of per cent or more for that reason, as each record's tests on radicals show. Each cell has one k-point. For the same spin density a coupling goes as 1/S. Against measured couplings, HSE06's median error in size was 7% for nuclei other than transition-metal guests' own, which passed our check, and 39% for those, which missed it: d³ and d⁵ ions were too small, and the d⁷ and d⁸ ions of Co, Ni and Cu too large."], "members": [{"member": "Ba_Hf(-1) in monoclinic HfO₂", "note": "never the lowest charge", "HSE06": 87.9, "DD-PBE0": 88.0, "r²SCAN": 95.6, "PBEsol": 80.7}, {"member": "Ba_Zr(-1) in monoclinic ZrO₂", "note": "a small coupling of Zr is rough; never the lowest charge", "HSE06": 88.0, "DD-PBE0": 87.9, "r²SCAN": 95.2, "PBEsol": 79.9}], "agreement": {"margin": 1.0, "all methods": {"on_each_member's_sign": {"agree": 2, "disagree": 0}, "on_each_pair's_order": {"agree": 0, "disagree": 0, "too_close_to_tell": 1}}, "DD-PBE0 against HSE06": {"on_each_member's_sign": {"agree": 2, "disagree": 0}, "on_each_pair's_order": {"agree": 0, "disagree": 0, "too_close_to_tell": 1}, "mean_difference": 0.0, "mean_absolute_difference_as_percent_of_the_mean_size": 0.1, "mean_absolute_difference_in_changes_between_members_as_percent_of_their_mean_size": null}, "r²SCAN against HSE06": {"on_each_member's_sign": {"agree": 2, "disagree": 0}, "on_each_pair's_order": {"agree": 0, "disagree": 0, "too_close_to_tell": 1}, "mean_difference": 7.45, "mean_absolute_difference_as_percent_of_the_mean_size": 8.5, "mean_absolute_difference_in_changes_between_members_as_percent_of_their_mean_size": null}, "PBEsol against HSE06": {"on_each_member's_sign": {"agree": 2, "disagree": 0}, "on_each_pair's_order": {"agree": 0, "disagree": 0, "too_close_to_tell": 1}, "mean_difference": -7.65, "mean_absolute_difference_as_percent_of_the_mean_size": 8.7, "mean_absolute_difference_in_changes_between_members_as_percent_of_their_mean_size": null}}}, {"quantity": "the net spin in the space that is nearer to the guest than to any other atom, in electrons", "methods_and_checks": ["These are calculated by DFT in VASP, in HSE06, a dielectric-dependent PBE0, r²SCAN and PBEsol, all at HSE06's static structure, with no spin–orbit coupling. Even in the hybrids, a small isotropic part can be off by tens of per cent or more for that reason, as each record's tests on radicals show. Each cell has one k-point. For the same spin density a coupling goes as 1/S. Against measured couplings, HSE06's median error in size was 7% for nuclei other than transition-metal guests' own, which passed our check, and 39% for those, which missed it: d³ and d⁵ ions were too small, and the d⁷ and d⁸ ions of Co, Ni and Cu too large."], "members": [{"member": "Ba_Hf(-1) in monoclinic HfO₂", "note": "never the lowest charge", "HSE06": 0.023, "DD-PBE0": 0.023, "r²SCAN": 0.024, "PBEsol": 0.027}, {"member": "Ba_Zr(-1) in monoclinic ZrO₂", "note": "a small coupling of Zr is rough; never the lowest charge", "HSE06": 0.022, "DD-PBE0": 0.023, "r²SCAN": 0.024, "PBEsol": 0.027}], "agreement": {"margin": 0.02, "all methods": {"on_each_member's_sign": {"agree": 2, "disagree": 0}, "on_each_pair's_order": {"agree": 0, "disagree": 0, "too_close_to_tell": 1}}, "DD-PBE0 against HSE06": {"on_each_member's_sign": {"agree": 2, "disagree": 0}, "on_each_pair's_order": {"agree": 0, "disagree": 0, "too_close_to_tell": 1}, "mean_difference": 0.0005, "mean_absolute_difference_as_percent_of_the_mean_size": 2.2, "mean_absolute_difference_in_changes_between_members_as_percent_of_their_mean_size": null}, "r²SCAN against HSE06": {"on_each_member's_sign": {"agree": 2, "disagree": 0}, "on_each_pair's_order": {"agree": 0, "disagree": 0, "too_close_to_tell": 1}, "mean_difference": 0.0015, "mean_absolute_difference_as_percent_of_the_mean_size": 6.7, "mean_absolute_difference_in_changes_between_members_as_percent_of_their_mean_size": null}, "PBEsol against HSE06": {"on_each_member's_sign": {"agree": 2, "disagree": 0}, "on_each_pair's_order": {"agree": 0, "disagree": 0, "too_close_to_tell": 1}, "mean_difference": 0.0045, "mean_absolute_difference_as_percent_of_the_mean_size": 20.0, "mean_absolute_difference_in_changes_between_members_as_percent_of_their_mean_size": null}}}]}